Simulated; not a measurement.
{"material": "Fd-3m ZrMo₂(100) on Pm-3m KNiF₃(100)", "family": "metals on semiconductors and insulators", "design": {"substrate": "KNiF3", "film": "ZrMo2", "fit": 1}, "method": "One abrupt interface between two stoichiometric slabs in vacuum, at 0 K, with the film strained to the substrate. Indices are on the axes of each space group's standard setting. Each crystal was relaxed beforehand in r²SCAN+rVV10 in VASP. The learned potential PET-MAD ranked its faces and endings, and with D3 chose the arrangement, and but for magnetic metals and some other magnets set the film's thinning and inner displacements and each slab's far face, which DFT holds as they are. r²SCAN+rVV10 in our DFT code (PAW, 480 eV, dipole correction) relaxed up to 6 Å on each side of the interface, and the same atoms of each slab alone, for up to three pairs of endings. The values are those of the pair with the highest work of separation less the cost of its two cuts, which is the potential's less what the bare slabs gain in DFT. Band edges are those of the unstrained bulk crystals in HSE06, plus any spin–orbit shift from r²SCAN in VASP, lined up by the atoms' potentials in each slab's middle, and followed to the interface along any field there.", "check_against_measurements": {"summary": "The barriers were compared with published measurements on 249 pairs, whatever face was measured and with a pair's two barriers related by its measured gap, and were 0.45 eV off for electrons and 0.53 for holes (root mean square), with the largest misses on wide gaps. Their differences between two substrates under one metal beat predicting none, though for electrons only narrowly without the gaps of over 5 eV, but those between two metals on one substrate didn't: they were 0.44 eV off against 0.38, though 70% of those measured at 0.2 eV or more had the right sign. The works were compared with those of 62 pairs, mostly from liquid drops on ceramics or glass and then raised by 28% (the median by which the solid metals' calculated surface energies exceed their liquids' measured surface tensions), and were 0.76 J/m² too high on average, most of all on nitrides, SiC and diamond, and their differences were worse than predicting none (1.04 against 0.54 J/m²). The dipole is unchecked. Where two metals' barriers were calculated to differ by 0.65 eV or more, the measured difference was typically a third of that, so a ranking of metals is the calculation's, and may not hold in real contacts. The 25 electron barriers that were calculated at 0.6 eV or less, with 1.5 eV or more for holes, were 0.5 eV too low on average. About a fifth of the library was added after this comparison: most of its magnets, ordered alloys and semimetals, every crystal of over 24 atoms, and those with Pr, Nd or a noble gas. Eleven electron barriers with those metals, seven of them Cr's, were then 0.77 eV off, or 0.43 without Cr on BN, which was 2.2 eV too low. Three more were stopped unfinished.", "properties": {"electron barrier": {"bar": "missed, with an error in a change of substrate of 0.63 eV, against a bar of 0.40 and 1.31 for predicting no change", "least_change_taken_as_resolved": "0.65 eV"}, "hole barrier": {"bar": "missed, with an error in a change of substrate of 0.80 eV, against a bar of 0.40 and 1.71 for predicting no change", "least_change_taken_as_resolved": "0.8 eV"}}, "failed": {"a barrier's change between two metals on one substrate": "an error of 0.44 eV, against a bar of 0.40 and 0.38 for predicting no change", "work of separation": "an error in a change of 1.04 J/m², against a bar of 0.45 and 0.54 for predicting no change"}}, "known_limit": "Against measurements of liquid metals on crystals with a gap, this method's works of separation did worse than predicting no change. They are those of ideal, clean faces, and can be many times the measured ones, above all on diamond, SiC and nitrides. Our DFT code often warns that a k-mesh, which is shifted off Γ, lacks the crystal's symmetry. For 107 bulk crystals with that warning, the HSE06 gaps were within 0.1 eV of VASP's. Its effect on the slabs is untested.", "warnings": ["HSE06 can miss a magnet's gap by over 1 eV. It makes those of iron(III)'s and chromium(III)'s oxides too wide, and those of manganese(II)'s compounds too narrow.", "Nothing tests how far the two crystals would react in time, or whether this interface could be grown. Other faces, endings or oxygen contents can give very different values."], "substrate": {"formula": "KNiF3", "space_group": "Pm-3m", "lattice_lengths_A": [3.974, 3.974, 3.974], "face": "(100)", "cells_in_the_ending": 1, "outer_planes_before_relaxing": "Ni₂F₄, K₂F₂ at 2.0 Å", "on_the_relaxed_bare_face": "each element's outermost atom lies at a depth of 0.0 Å for F, 0.1 Å for Ni and 2.0 Å for K", "space_group_note": "The group is that without the spins. The cell was relaxed in a magnetic order of lower symmetry.", "hse06_gap_eV": 6.24, "r2scan_rvv10_gap_without_spin_orbit_coupling_eV": 3.26, "spin_orbit_coupling_included": false, "bare_ionisation_energy_eV": 7.9, "bare_electron_affinity_eV": 1.66}, "film": {"formula": "ZrMo2", "space_group": "Fd-3m", "lattice_lengths_A": [7.587, 7.587, 7.587], "face": "(100)", "cells_in_the_ending": 1, "outer_planes_before_relaxing": "Zr, Mo₂ at 0.9 Å, Zr at 1.9 Å, Mo₂ at 2.8 Å", "on_the_relaxed_bare_face": "each element's outermost atom lies at a depth of 0.0 Å for Zr and 0.8 Å for Mo", "note": "The lattice lengths are the unstrained crystal's, and the bare levels the strained film's.", "bare_work_function_eV": 3.48}, "fit": "1 cell of ZrMo₂(100) on 1 of KNiF₃(100), with [01-1] along [011], in 31.6 Å² and 71 atoms; the film is strained by +4.8% and +4.8% in the plane and −4.8% along its normal", "values": {"electron_barrier_eV": 2.17, "hole_barrier_eV": 4.07, "work_of_separation_J_per_m2": 2.22, "shortest_distance_across_A": 2.2, "interface_dipole_eV": -0.35}, "standard_errors": {}, "definitions": {"electron_barrier_eV": "The substrate's conduction edge less the Fermi level.", "hole_barrier_eV": "The Fermi level less the substrate's valence edge.", "work_of_separation_J_per_m2": "The energy to part the interface into two relaxed slabs, with the film still strained.", "shortest_distance_across_A": "The shortest distance between an atom of the substrate and one of the film.", "interface_dipole_eV": "How far joining raises the film's levels against the substrate's, from where a common vacuum level puts them."}, "search": ["the learned potential PET-MAD, with D3's dispersion, relaxed 32 placings of 4 pairs of endings, and has a work of separation of 1.28 J/m² for this one", "KNiF₃ ends, before relaxing and in one cell of its face, in Ni₂F₄, K₂F₂ at 2.0 Å", "ZrMo₂ ends, before relaxing and in one cell of its face, in Zr, Mo₂ at 0.9 Å, Zr at 1.9 Å, Mo₂ at 2.8 Å", "the potential has no spin, and was given Mg in place of Ni"], "other_endings": ["in the same DFT with ZrMo₂ ending in Mo₂, Zr at 0.9 Å, Mo₂ at 1.9 Å, Zr at 2.8 Å, which ranks 0.17 J/m² behind: electron barrier 2.16 eV, hole barrier 4.08 eV, dipole +0.05 eV and work of separation 1.99 J/m², with a bare work function of 3.86 eV for ZrMo₂ and Mo–F nearest across (its joined cell's furthest atom, of F, moved 0.45 Å)", "in the same DFT with KNiF₃ ending in K₂F₂, Ni₂F₄ at 2.0 Å, which ranks 1.40 J/m² behind: electron barrier 1.31 eV, hole barrier 4.93 eV, dipole +2.06 eV and work of separation 0.83 J/m², with a bare ionisation energy of 6.35 eV for KNiF₃ and Zr–F nearest across (its joined cell's furthest atom, of Zr, moved 0.28 Å; less sure, for a field in a slab)"], "bonding": "shortest distance across 2.20 Å (Zr–F, the film's atom first); contacts within 1.17 times their covalent radii and 0.7 Å of both atoms' shortest: Zr–F 9.5 per nm² at 2.20–2.33 Å, Mo–F 3.2 per nm² at 2.37 Å, Zr–Ni 6.3 per nm² at 2.77–3.16 Å, Mo–Ni 6.3 per nm² at 2.81–2.94 Å", "magnetism": ["bulk KNiF₃ is antiferromagnetic, with 1.7 µB on Ni, which came lowest from 4 collinear starts in VASP's r²SCAN before it was relaxed, by 38 meV for each magnetic atom; longer and non-collinear orders weren't tried, and the real crystal's may differ", "in our DFT code's spheres, which differ from VASP's, its magnetic atoms nearest the interface have 1.4 µB on Ni, against 1.7 µB on Ni at the bare face; inside the slab they have 1.7 µB on Ni", "KNiF₃'s cells are counted as magnetic ones, and its slab's moments needn't cancel", "with spins started as in the bulk, the joined cell has −0.2 µB, and its parts 0.0"], "moments_of_the_structures_atoms_bohr_magnetons": [0.0, 0.04, 0.0, -0.04, 1.67, -0.0, 0.0, -1.67, 0.0, -0.0, -0.0, 0.0, -0.0, -0.0, 1.67, -0.0, -0.0, -1.67, -0.0, -0.0, -0.0, 0.0, -0.0, -0.0, 1.68, 0.0, 0.0, -1.68, 0.0, 0.0, 0.0, -0.0, 0.0, -0.0, 1.68, -0.0, -0.0, -1.67, -0.0, -0.0, -0.0, -0.02, -0.0, 0.03, 1.38, 0.0, 0.0, -1.38, -0.0, 0.0, 0.03, 0.02, 0.0, -0.01, -0.01, 0.0, -0.0, -0.0, 0.0, 0.0, -0.0, -0.0, 0.01, 0.01, -0.0, -0.01, -0.03, -0.06, 0.09, 0.03, -0.07], "structure": {"cell_A": [[5.62, 0.0, 0.0], [0.0, 5.62, 0.0], [0.0, 0.0, 44.8]], "symbols": "K F K F Ni F F Ni F F K F K F Ni F F Ni F F K F K F Ni F F Ni F F K F K F Ni F F Ni F F K F K F Ni F F Ni F F Mo Mo Zr Mo Mo Zr Mo Mo Zr Mo Mo Zr Mo Mo Zr Mo Mo Zr Mo Mo Zr", "substrate_atoms": 50, "positions_from_the_learned_potential_A": [[0.0, 2.81, 6.98], [2.81, 2.81, 6.9], [2.81, 0.0, 6.98], [5.62, 0.0, 6.9], [2.81, 2.81, 8.87], [4.21, 1.4, 8.89], [4.21, 4.21, 8.89], [5.62, 0.0, 8.87], [1.4, 4.22, 8.89], [1.4, 1.41, 8.89], [2.81, 0.0, 10.87], [5.62, 0.0, 10.86], [5.62, 2.81, 10.87], [2.81, 2.81, 10.86], [0.0, 0.0, 12.84], [1.4, 4.22, 12.84], [1.4, 1.4, 12.84], [2.81, 2.81, 12.84], [4.22, 1.4, 12.84], [4.22, 4.22, 12.84], [0.0, 2.81, 14.82], [2.81, 2.81, 14.82], [2.81, 0.0, 14.82], [0.0, 0.0, 14.82], [2.81, 2.81, 16.81], [4.22, 1.4, 16.81], [4.22, 4.22, 16.81], [0.0, 0.0, 16.81], [1.4, 4.22, 16.81], [1.4, 1.4, 16.81], [2.81, 0.0, 18.8], [0.0, 0.0, 18.8], [5.62, 2.81, 18.8], [2.81, 2.81, 18.8], [0.0, 5.61, 20.76], [1.4, 4.21, 20.79], [1.4, 1.4, 20.82], [2.81, 2.81, 20.75], [4.22, 1.41, 20.82], [4.22, 4.21, 20.79], [5.62, 2.81, 22.71], [2.81, 2.86, 22.76], [2.81, 5.62, 22.67], [0.0, 5.55, 22.8], [2.81, 2.73, 24.7], [4.18, 1.36, 24.67], [4.12, 4.31, 24.81], [0.01, 0.05, 24.79], [1.55, 4.35, 24.82], [1.39, 1.43, 24.67], [1.39, 5.05, 37.9], [4.27, 5.05, 37.9], [0.01, 2.24, 37.16], [2.82, 0.84, 36.35], [2.82, 3.63, 36.35], [0.01, 5.05, 35.43], [4.22, 2.24, 34.55], [1.42, 2.24, 34.56], [2.82, 5.05, 33.64], [0.01, 3.64, 32.74], [0.01, 0.83, 32.74], [2.82, 2.24, 31.83], [1.42, 5.04, 30.93], [4.22, 5.05, 30.94], [0.01, 2.23, 30.05], [2.82, 0.86, 29.14], [2.82, 3.65, 29.1], [0.01, 5.05, 28.35], [4.3, 2.23, 27.49], [1.33, 2.2, 27.49], [2.83, 5.12, 26.66]], "relaxed_positions_A": [[0.0, 2.81, 6.98], [2.81, 2.81, 6.9], [2.81, 0.0, 6.98], [5.62, 0.0, 6.9], [2.81, 2.81, 8.87], [4.21, 1.4, 8.89], [4.21, 4.21, 8.89], [5.62, 0.0, 8.87], [1.4, 4.22, 8.89], [1.4, 1.41, 8.89], [2.81, 0.0, 10.87], [5.62, 0.0, 10.86], [5.62, 2.81, 10.87], [2.81, 2.81, 10.86], [0.0, 0.0, 12.84], [1.4, 4.22, 12.84], [1.4, 1.4, 12.84], [2.81, 2.81, 12.84], [4.22, 1.4, 12.84], [4.22, 4.22, 12.84], [0.0, 2.81, 14.82], [2.81, 2.81, 14.82], [2.81, 0.0, 14.82], [0.0, 0.0, 14.82], [2.81, 2.81, 16.81], [4.22, 1.4, 16.81], [4.22, 4.22, 16.81], [0.0, 0.0, 16.81], [1.4, 4.22, 16.81], [1.4, 1.4, 16.81], [2.81, 0.0, 18.8], [0.0, 0.0, 18.8], [5.62, 2.81, 18.8], [2.81, 2.81, 18.8], [0.0, 5.62, 20.81], [1.4, 4.2, 20.79], [1.4, 1.4, 20.76], [2.81, 2.8, 20.79], [4.22, 1.41, 20.77], [4.22, 4.21, 20.8], [5.61, 2.83, 22.75], [2.78, 2.74, 22.8], [2.82, 5.61, 22.62], [0.01, 5.68, 22.81], [2.78, 2.73, 24.9], [3.8, 0.99, 24.87], [4.28, 4.12, 24.71], [-0.01, 0.02, 25.06], [1.68, 4.53, 24.74], [1.07, 1.72, 24.97], [1.42, 5.07, 37.71], [4.3, 5.07, 37.71], [0.04, 2.26, 36.97], [2.85, 0.86, 36.16], [2.85, 3.65, 36.16], [0.04, 5.07, 35.24], [4.25, 2.26, 34.36], [1.45, 2.26, 34.37], [2.85, 5.07, 33.45], [0.04, 3.66, 32.55], [0.04, 0.85, 32.55], [2.84, 2.26, 31.65], [1.46, 5.07, 30.77], [4.24, 5.08, 30.77], [0.03, 2.25, 29.89], [2.83, 0.87, 28.91], [2.86, 3.66, 28.93], [0.08, 5.06, 28.16], [4.35, 2.34, 27.35], [1.34, 2.22, 27.26], [3.02, 5.04, 26.4]], "largest_force_eV_per_A": 0.071}, "run_times": ["structure search with the learned potential PET-MAD and D3 (71 atoms): 154 s on 16 vCPUs (AMD EPYC).", "r²SCAN+rVV10 potentials and edges of a bulk crystal in our DFT code (10 atoms): 12 s on 16 vCPUs (Intel Xeon).", "HSE06 band edges of a bulk crystal in our DFT code (10 atoms): 20 s on 16 vCPUs (AMD EPYC).", "r²SCAN+rVV10 relaxation of a slab in our DFT code, 9 runs (21 to 71 atoms): 74 to 3,842 s each on 16 vCPUs (AMD EPYC, Intel Xeon).", "r²SCAN+rVV10 single point of a slab in our DFT code, 7 runs (21 to 71 atoms): 19 to 1,513 s each on 16 vCPUs (AMD EPYC, Intel Xeon)."]}